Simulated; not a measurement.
{"reaction": "Hf(CH3)2Cp2 + cyclo[NHSiH2NHSiH2] → Hf(cyclo[NSiH2NHSiH2])(CH3)Cp2 + CH4", "site": "cyclo[NHSiH2NHSiH2] stands for a silazane ring of two Si. The surface is silicon nitride.", "what": "Exchange. It breaks Hf–C and H–N, and makes Hf–N and H–C.", "abbreviations": {"Cp": "cyclopentadienyl, C5H5"}, "about": "In area-selective deposition, unwanted growth often starts at a few sites or flaws of the surface that should stay bare. This is one first reaction at such a site, of a precursor, a fragment of one, an inhibitor, a co-reactant or a by-product. The second reactant is a small molecule that stands for one site of a surface, and its other groups only cap the bonds that would go on into the solid. It's free in the gas, so it lacks the solid's stiffness, crowding and neighbouring sites, and a cap that bends round and binds can set a value or a trend. Each molecule is taken as a monomer, though some dimerise, as many of Al's do. The entropies and rates are those of two free molecules, so they don't give a chance of sticking to a surface. The reaction was listed by rule, so the same pair may react faster in another way, and its molecules may never have been made. A complex may be held by a cap, and needn't be the lowest. Formulas show which atoms were joined at the start, and no multiple bonds.", "method": {"program": "PySCF 2.15.1, in Gaussian basis sets with density fitting. Elements beyond Kr have scalar-relativistic core potentials, and lighter ones no relativity.", "search": "The learned potential OrbMol-v2 searched each molecule's shapes, conformers and spins. It sought the path from random guesses with the bonds half made, and by drawing the free molecules together, and followed each saddle down on both sides. Isomers of one complex are taken to interconvert freely.", "structures": "The lowest few forms of each molecule and the lowest path's saddles were relaxed in ωB97X-D3(BJ), in def2-TZVP with def2-SVP on C and H. So were that path's intermediates, and the reactants' complex and the deepest one where the potential binds them by over 34 kJ/mol, in one whole spin. That functional also gave the harmonic vibrations (by finite differences), the dipoles, the Mayer bond orders and the Hirshfeld charges, whose free atoms are spherical, spin-restricted Hartree–Fock ones.", "energies": "Single points on those structures in def2-TZVPD, with no counterpoise correction. ωB97M-V is the main method, and each molecule has the spin that is lowest in it. Open shells are unrestricted, and so is a singlet saddle, pair's complex or molecule with a partly filled d shell, where ωB97X-D3(BJ) finds that lower. Those states were tested for stability only in that functional, from which the others start. The d⁰ molecules of Cr, Ru and Os were tested too, unless a doubt says otherwise, but are taken as open shells only where all four functionals prefer that by 8 kJ/mol or more, since exact exchange favours it. Other singlet molecules are restricted and untested. r²SCAN has no exact exchange, and usually puts barriers too low. Spin–orbit coupling is left out, but for the levels of free O, OH and halogen atoms, which are from separate first-order PBE0 runs in our DFT code.", "thermal_terms": "Ideal gases at 1 bar, of rigid rotors with unscaled harmonic vibrations, each in one conformer. The entropy of modes under about 100 cm⁻¹ is damped by Grimme's formula. All the methods share these terms.", "rates": "Transition-state theory from the free reactants over each saddle, with Eckart's tunnelling. That is in series with their meeting, as hard spheres 5 Å across, and with the products' parting, by detailed balance with such a meeting (or for a single product, with its falling apart at kT/h). They're forward rates, in the limit of high pressure, with any complex in a steady state. An error of 10 kJ/mol changes one eightfold at 300 °C. The shared entropies' error can be tenfold too, and isn't in the spread."}, "known_errors": ["Against measurements on small molecules, ωB97M-V missed three of our five marks. Its reaction enthalpies are off by 7 kJ/mol on average (8%) in 27 cases with no transition metal, which passed, and by 20 (24%) in 14 with one, which missed. Its 16 rates of abstraction are off threefold on average, which passed. Its 12 other rates are off twentyfold, and their changes between like cases by 106%, which missed. The worst are its only two of transition metals: Ti(NMe2)4 with NH3 is ten million times too slow, for no known reason, and Fe(CO)4 with H2, which changes spin, 20,000 times too fast. Its 20 activation energies are off by 7 kJ/mol (42%), which missed. In that order CCSD(T), which lacks that Ti case, is off by 6%, 16%, elevenfold, eightfold and 21%. Four more cases have no calculated rate. Nearly all the rates are of silanes and germanes, and none is of Mo, W, Ru, Rh or Ir, nor of an exchange between centres, a silylation, an addition to an oxo or a transfer of O.", "In 47 random cases with a rate, most of them small, a separate search from other random starts gave one over ten times higher in 1 (2%), by 300,000 times, and over ten times lower in 2.", "DFT refines only the potential's lowest saddle for a stage, unless that fails. ", "No site's model was checked against a measurement on a surface. So a small difference between two sites may be chance."], "molecules": {"Hf(CH3)2Cp2": {"spin": "singlet", "reacting_bonds": ["Hf–C 2.25 Å, order 1.07"], "charges_e": ["Hf +0.53"], "dipole_D": 1.9, "symmetry_number": 2}, "cyclo[NHSiH2NHSiH2]": {"spin": "singlet", "reacting_bonds": ["H–N 1.00 Å, order 0.96"], "dipole_D": 0.0, "symmetry_number": 4}, "Hf(cyclo[NSiH2NHSiH2])(CH3)Cp2": {"spin": "singlet", "reacting_bonds": ["Hf–N 2.06 Å, order 0.97"], "charges_e": ["Hf +0.56"], "dipole_D": 1.57, "symmetry_number": 1}, "CH4": {"spin": "singlet", "reacting_bonds": ["H–C 1.10 Å, order 1.00"], "dipole_D": 0.0, "symmetry_number": 12}}, "reaction_enthalpy_at_298_K_kJ_mol": {"ωB97M-V": -138.1, "PW6B95-D3(BJ)": -146.5, "PBE0-D3(BJ)": -139.4, "r²SCAN-D4": -140.4, "range": "8.4 kJ/mol, 6% of their mean size", "signs": "agree"}, "of_which_zero_point_kJ_mol": 2.7, "reaction_entropy_at_298_K_J_mol_K": -36.5, "ωB97M-V_reaction_free_energy_at_1_bar_kJ_mol": {"100 °C": -123.8, "200 °C": -119.0, "300 °C": -114.0, "400 °C": -108.7}, "paths": [{"whole_spin": "singlet", "tries": 208, "path": "The lowest found. A lower one may exist.", "stages": [{"saddle_between": "the reactants' complex and the products' complex, by descents on the potential, whose saddle is like this one", "imaginary_mode_cm-1": "1186i", "enthalpy_over_the_free_reactants_at_298_K_kJ_mol": {"ωB97M-V": 46.8, "PW6B95-D3(BJ)": 36.0, "PBE0-D3(BJ)": 35.3, "r²SCAN-D4": 37.2, "range": "11.5 kJ/mol, 30% of their mean size", "signs": "agree"}, "of_which_zero_point_kJ_mol": 2.2, "entropy_at_298_K_J_mol_K": -204.1, "parting": ["Hf–C 2.61 Å, order 0.65", "H–N 1.22 Å, order 0.37"], "forming": ["Hf–N 2.29 Å, order 0.48", "H–C 1.45 Å, order 0.42"], "other_bonds_between_the_two": ["Hf–H 2.13 Å, order 0.23"], "charge_on_the_first_reactants_atoms_e": 0.09, "structure_Å": "Hf 0.00 0.00 0.00; C 0.81 0.38 2.12; H 0.23 1.14 2.69; H 0.80 -0.54 2.74; H 1.85 0.72 2.10; C 0.34 -1.57 -2.06; H -0.09 -2.58 -2.02; H 1.27 -1.63 -2.66; H -0.35 -0.93 -2.63; C -1.67 -1.81 0.56; H -1.34 -2.85 0.61; C -2.18 -1.16 -0.59; H -2.29 -1.60 -1.58; C -2.51 0.16 -0.23; H -2.93 0.92 -0.90; C -2.20 0.33 1.14; H -2.33 1.25 1.72; C -1.71 -0.90 1.64; H -1.39 -1.10 2.66; C 1.81 1.67 -0.64; H 2.84 1.48 -0.33; C 1.21 1.26 -1.84; H 1.69 0.69 -2.64; C -0.14 1.69 -1.83; H -0.87 1.52 -2.62; C -0.36 2.41 -0.62; H -1.29 2.88 -0.32; C 0.84 2.39 0.12; H 1.00 2.84 1.09; N 3.29 -2.93 1.44; H 3.96 -3.43 1.99; Si 1.57 -3.02 1.27; H 1.04 -4.21 0.54; H 0.79 -2.92 2.53; N 1.63 -1.59 0.27; H 1.11 -1.62 -0.83; Si 3.35 -1.49 0.48; H 3.87 -0.29 1.19; H 4.09 -1.59 -0.81"}]}], "rates": {"°C": [100, 200, 300, 400], "log10_rate_constant_cm3_per_molecule_and_s": {"ωB97M-V": [-23.3, -22.0, -21.1, -20.4], "PW6B95-D3(BJ)": [-21.8, -20.8, -20.1, -19.6], "PBE0-D3(BJ)": [-21.7, -20.7, -20.0, -19.5], "r²SCAN-D4": [-21.9, -20.9, -20.2, -19.7], "range": [1.6, 1.3, 1.1, 0.9]}, "ωB97M-V_log10_chance_per_collision": [-13.7, -12.4, -11.6, -11.0], "ωB97M-V_limited_at_300_°C_by": "a saddle", "ωB97M-V_tunnelling_factor_at_the_highest_saddle": [2.7, 1.8, 1.5, 1.3]}, "doubts": ["Some of these results are doubtful; see the notes after them."], "notes_on_the_results": {"doubts": ["cyclo[NHSiH2NHSiH2] has an imaginary mode, of 164i cm⁻¹, which is counted as real. A lower structure may lie near."]}, "run_times": ["search over shapes, conformers and spins, with the learned potential OrbMol-v2, 2 runs (29 to 34 atoms): 193 to 632 s each on 16 vCPUs (AMD EPYC).", "ωB97X-D3(BJ) relaxations and vibrations, and single points in four functionals, in PySCF, 2 runs (10 to 29 atoms): 187 to 4,411 s each on 8 vCPUs (AMD EPYC).", "search over shapes, conformers and spins, with the learned potential OrbMol-v2, 2 runs (5 to 10 atoms): 9 to 28 s each on 4 vCPUs (AMD EPYC, Intel Xeon).", "ωB97X-D3(BJ) relaxations and vibrations, and single points in four functionals, in PySCF (34 atoms): 6,682 s on 16 vCPUs (AMD EPYC).", "ωB97X-D3(BJ) relaxations and vibrations, and single points in four functionals, in PySCF (5 atoms): 15 s on 4 vCPUs (AMD EPYC).", "search for a reaction's path, with the learned potential OrbMol-v2, 2 runs (39 atoms): 2,640 to 2,664 s each on 16 vCPUs (AMD EPYC).", "ωB97X-D3(BJ) saddle search and vibrations, and single points in four functionals, in PySCF (39 atoms): 5,184 s on 32 vCPUs (AMD EPYC)."]}